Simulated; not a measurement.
{"series": "Single impacts of an atom at 50 eV on bare Si(100), with buckled dimers (p(2×2)), along the normal, aimed at point 1 of an evenly scattered sequence", "what_changes": "the projectile", "about": "These values are gathered from the members' own records, and the series may have further members that aren't given here. A pair of members is compared in the methods that have both. The methods disagree on it if two put it in opposite orders, each by more than any stated margin, and it's otherwise too close to tell if one is within that margin. Signs are counted likewise. A percentage is null where the mean size is within the margin. Agreement between methods doesn't show that they're right.", "quantities": [{"quantity": "the share of its energy that the projectile takes away, in %", "methods_and_checks": ["Each value is from one trajectory of a neutral atom into a slab at rest, by Born–Oppenheimer dynamics in VASP in the functional that is named. It hasn't been checked against measurements. The periodic cells are small, which can change what leaves and the damage. Such cells were tested against much larger ones with Ar, on a learned potential. Where either cell lost an atom off its top, both lost as many in about 70%. The counts of broken bonds differed by 28% of their mean. Bonds are judged by distance."], "members": [{"member": "Ne", "note": "In r²SCAN: The Ne is still trapped at the end, and once relaxed lies 3.8 Å beneath the host's top, 2.71 Å from the nearest Si. Nothing leaves within 545 fs. Once relaxed, atoms of the slab that have moved by over 1 Å: 14 Si (the deepest began 5.5 Å beneath the host's top), of which 2 took a like atom's place. The furthest move is 5.91 Å. Bonds between its remaining atoms that are broken: 14 Si–Si. New ones: 22 Si–Si (2.27 to 2.74 Å). Its own record lists a doubt.", "r²SCAN": 0.0}, {"member": "Ar", "note": "In r²SCAN: The Ar is reflected, and keeps 3.41 eV (6.8% of its energy). Nothing else leaves within 429 fs. Once relaxed, atoms of the slab that have moved by over 1 Å: 11 Si (the deepest began 4.1 Å beneath the host's top), of which 2 took a like atom's place. The furthest move is 4.57 Å. Bonds between its remaining atoms that are broken: 11 Si–Si. New ones: 22 Si–Si (2.36 to 2.72 Å). Its own record lists a doubt.", "r²SCAN": 6.8}, {"member": "Kr", "note": "In r²SCAN: The Kr is reflected, and keeps 1.39 eV (2.8% of its energy). Nothing else leaves within 726 fs. Once relaxed, atoms of the slab that have moved by over 1 Å: 15 Si (the deepest began 5.5 Å beneath the host's top), of which 1 took a like atom's place. The furthest move is 6.20 Å. Bonds between its remaining atoms that are broken: 18 Si–Si. New ones: 25 Si–Si (2.24 to 2.69 Å). Its own record lists a doubt.", "r²SCAN": 2.8}, {"member": "Xe", "note": "In r²SCAN: The Xe hasn't left by the end, when it's 1.6 Å above the host's top, with 1.3 eV of kinetic energy. Once relaxed it lies 1.4 Å above the host's top, 3.99 Å from the nearest Si. Nothing leaves within 1051 fs. Once relaxed, atoms of the slab that have moved by over 1 Å: 8 Si (the deepest began 6.9 Å beneath the host's top). The furthest move is 2.89 Å. Bonds between its remaining atoms that are broken: 13 Si–Si. New ones: 18 Si–Si (2.29 to 2.71 Å). Its own record lists a doubt."}]}, {"quantity": "the projectile's greatest depth beneath the host's highest atom, in Å", "methods_and_checks": ["Each value is from one trajectory of a neutral atom into a slab at rest, by Born–Oppenheimer dynamics in VASP in the functional that is named. It hasn't been checked against measurements."], "members": [{"member": "Ne", "note": "Its own record lists a doubt.", "r²SCAN": 5.26}, {"member": "Ar", "note": "Its own record lists a doubt.", "r²SCAN": 2.78}, {"member": "Kr", "note": "Its own record lists a doubt.", "r²SCAN": 4.65}, {"member": "Xe", "note": "Its own record lists a doubt.", "r²SCAN": 5.56}]}, {"quantity": "the greatest kinetic energy of any of the slab's atoms, in eV", "methods_and_checks": ["Each value is from one trajectory of a neutral atom into a slab at rest, by Born–Oppenheimer dynamics in VASP in the functional that is named. It hasn't been checked against measurements."], "members": [{"member": "Ne", "note": "Its own record lists a doubt.", "r²SCAN": 9.34}, {"member": "Ar", "note": "Its own record lists a doubt.", "r²SCAN": 12.03}, {"member": "Kr", "note": "Its own record lists a doubt.", "r²SCAN": 10.05}, {"member": "Xe", "note": "Its own record lists a doubt.", "r²SCAN": 9.09}]}, {"quantity": "the potential energy at the step with the greatest force on the projectile, in eV", "methods_and_checks": ["Single points in VASP on structures from one r²SCAN trajectory for each member, counted from the slab at rest and the projectile far away. All the methods share those structures, and what an impact leaves is partly chance, so their agreement doesn't make a jump between members a trend. No such energy has been checked against a measurement."], "members": [{"member": "Ne", "note": "Its own record lists a doubt.", "r²SCAN": 14.59, "r²SCAN+rVV10": 14.51, "PBEsol": 14.33, "RPBE": 15.32}, {"member": "Ar", "note": "Its own record lists a doubt.", "r²SCAN": 15.59, "r²SCAN+rVV10": 15.42, "PBEsol": 14.68, "RPBE": 16.06}, {"member": "Kr", "note": "Its own record lists a doubt.", "r²SCAN": 12.73, "r²SCAN+rVV10": 12.52, "PBEsol": 11.69, "RPBE": 13.17}, {"member": "Xe", "note": "Its own record lists a doubt.", "r²SCAN": 10.98, "r²SCAN+rVV10": 10.7, "PBEsol": 9.8, "RPBE": 11.39}], "agreement": {"margin": 0.2, "all methods": {"on_each_member's_sign": {"agree": 4, "disagree": 0}, "on_each_pair's_order": {"agree": 6, "disagree": 0}}, "r²SCAN+rVV10 against r²SCAN": {"on_each_member's_sign": {"agree": 4, "disagree": 0}, "on_each_pair's_order": {"agree": 6, "disagree": 0}, "mean_difference": -0.185, "mean_absolute_difference_as_percent_of_the_mean_size": 1.4, "mean_absolute_difference_in_changes_between_members_as_percent_of_their_mean_size": 4.1}, "PBEsol against r²SCAN": {"on_each_member's_sign": {"agree": 4, "disagree": 0}, "on_each_pair's_order": {"agree": 6, "disagree": 0}, "mean_difference": -0.848, "mean_absolute_difference_as_percent_of_the_mean_size": 6.3, "mean_absolute_difference_in_changes_between_members_as_percent_of_their_mean_size": 18.4}, "RPBE against r²SCAN": {"on_each_member's_sign": {"agree": 4, "disagree": 0}, "on_each_pair's_order": {"agree": 6, "disagree": 0}, "mean_difference": 0.512, "mean_absolute_difference_as_percent_of_the_mean_size": 3.8, "mean_absolute_difference_in_changes_between_members_as_percent_of_their_mean_size": 6.3}}}, {"quantity": "the lasting energy of the relaxed slab and of all that left it, in eV", "methods_and_checks": ["Single points in VASP on structures from one r²SCAN trajectory for each member, counted from the slab at rest and the projectile far away. All the methods share those structures, and what an impact leaves is partly chance, so their agreement doesn't make a jump between members a trend. No such energy has been checked against a measurement. The periodic cells are small, which can change what leaves and the damage. Such cells were tested against much larger ones with Ar, on a learned potential. Where either cell lost an atom off its top, both lost as many in about 70%. The counts of broken bonds differed by 28% of their mean. Bonds are judged by distance."], "members": [{"member": "Ne", "note": "One k-point couples the damage to its periodic images, so each method's value includes +1.37 eV, by which a shifted 2×2 mesh changes r²SCAN's on the same structures. Its own record lists a doubt.", "r²SCAN": 9.73, "r²SCAN+rVV10": 9.47, "PBEsol": 7.77, "RPBE": 9.46}, {"member": "Ar", "note": "One k-point couples the damage to its periodic images, so each method's value includes +1.43 eV, by which a shifted 2×2 mesh changes r²SCAN's on the same structures. Its own record lists a doubt.", "r²SCAN": 11.71, "r²SCAN+rVV10": 11.56, "PBEsol": 9.43, "RPBE": 10.31}, {"member": "Kr", "note": "One k-point couples the damage to its periodic images, so each method's value includes +1.63 eV, by which a shifted 2×2 mesh changes r²SCAN's on the same structures. Its own record lists a doubt.", "r²SCAN": 9.2, "r²SCAN+rVV10": 9.03, "PBEsol": 6.82, "RPBE": 8.22}, {"member": "Xe", "note": "One k-point couples the damage to its periodic images, so each method's value includes +1.64 eV, by which a shifted 2×2 mesh changes r²SCAN's on the same structures. Its own record lists a doubt.", "r²SCAN": 10.0, "r²SCAN+rVV10": 9.78, "PBEsol": 7.75, "RPBE": 9.12}], "agreement": {"margin": 0.3, "all methods": {"on_each_member's_sign": {"agree": 4, "disagree": 0}, "on_each_pair's_order": {"agree": 5, "disagree": 1}}, "r²SCAN+rVV10 against r²SCAN": {"on_each_member's_sign": {"agree": 4, "disagree": 0}, "on_each_pair's_order": {"agree": 5, "disagree": 0, "too_close_to_tell": 1}, "mean_difference": -0.2, "mean_absolute_difference_as_percent_of_the_mean_size": 2.0, "mean_absolute_difference_in_changes_between_members_as_percent_of_their_mean_size": 4.9}, "PBEsol against r²SCAN": {"on_each_member's_sign": {"agree": 4, "disagree": 0}, "on_each_pair's_order": {"agree": 5, "disagree": 0, "too_close_to_tell": 1}, "mean_difference": -2.22, "mean_absolute_difference_as_percent_of_the_mean_size": 21.8, "mean_absolute_difference_in_changes_between_members_as_percent_of_their_mean_size": 16.5}, "RPBE against r²SCAN": {"on_each_member's_sign": {"agree": 4, "disagree": 0}, "on_each_pair's_order": {"agree": 5, "disagree": 0, "too_close_to_tell": 1}, "mean_difference": -0.882, "mean_absolute_difference_as_percent_of_the_mean_size": 8.7, "mean_absolute_difference_in_changes_between_members_as_percent_of_their_mean_size": 44.7}}}]}